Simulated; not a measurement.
{"series": "added I, on bare ZrN(100)", "what_changes": "the coverage", "about": "These values are gathered from the members' own records, and the series may have further members that aren't given here. A pair of members is compared in the methods that have both. The methods disagree on it if two put it in opposite orders, each by more than any stated margin, and it's otherwise too close to tell if one is within that margin. Signs are counted likewise. A percentage is null where the mean size is within the margin. Agreement between methods doesn't show that they're right.", "quantities": [{"quantity": "the mean energy of 1/2 I₂(g) → I(surface), in eV", "methods_and_checks": ["r²SCAN+rVV10, on the lowest structures that a search on learned potentials and DFT's relaxations found. A mean or a change counts from the starting surface. RPBE and rev-vdW-DF2 are single points on the r²SCAN+rVV10 structures and lattice, and of those only rev-vdW-DF2 has dispersion. The cell keeps the untreated lattice, so a modified layer can be strained. Energies have no zero-point, thermal or spin–orbit terms, and none is a barrier. These values haven't been checked against measurements."], "members": [{"member": "1.2 per nm², or 1/8 for each (1×1) cell of the unreconstructed face", "note": "The added atoms lie on the surface, and break none of its back bonds.", "r²SCAN+rVV10": -2.82, "RPBE": -2.15, "rev-vdW-DF2": -2.44}, {"member": "2.4 per nm², or 1/4 for each (1×1) cell of the unreconstructed face", "note": "The added atoms lie on the surface, and break none of its back bonds.", "r²SCAN+rVV10": -2.7, "RPBE": -1.95, "rev-vdW-DF2": -2.35}, {"member": "4.8 per nm², or 1/2 for each (1×1) cell of the unreconstructed face", "note": "The added atoms lie on the surface, and break none of its back bonds.", "r²SCAN+rVV10": -2.51, "RPBE": -1.74, "rev-vdW-DF2": -2.17}, {"member": "7.2 per nm², or 3/4 for each (1×1) cell of the unreconstructed face", "note": "The added atoms lie on the surface, and break none of its back bonds.", "r²SCAN+rVV10": -2.09, "RPBE": -1.21, "rev-vdW-DF2": -1.8}, {"member": "9.5 per nm², or 1 for each (1×1) cell of the unreconstructed face", "note": "Back bonds broken in the cell: 5. Added atoms that lie beneath a neighbour: 3. Atoms other than H, N, O, S and halogens that lie over 1.2 Å from the starting places that they best match: 1 Zr (up to 7.1 Å; 1 lifted by over 1.5 Å, and at most 5.0). Its own record lists a doubt.", "r²SCAN+rVV10": -1.72, "RPBE": -1.09, "rev-vdW-DF2": -1.44}], "agreement": {"margin": 0.03, "all methods": {"on_each_member's_sign": {"agree": 5, "disagree": 0}, "on_each_pair's_order": {"agree": 10, "disagree": 0}}, "RPBE against r²SCAN+rVV10": {"on_each_member's_sign": {"agree": 5, "disagree": 0}, "on_each_pair's_order": {"agree": 10, "disagree": 0}, "mean_difference": 0.74, "mean_absolute_difference_as_percent_of_the_mean_size": 31.2, "mean_absolute_difference_in_changes_between_members_as_percent_of_their_mean_size": 21.4}, "rev-vdW-DF2 against r²SCAN+rVV10": {"on_each_member's_sign": {"agree": 5, "disagree": 0}, "on_each_pair's_order": {"agree": 10, "disagree": 0}, "mean_difference": 0.328, "mean_absolute_difference_as_percent_of_the_mean_size": 13.9, "mean_absolute_difference_in_changes_between_members_as_percent_of_their_mean_size": 9.3}}}, {"quantity": "the change of the work function, in eV", "methods_and_checks": [{"for": ["1.2 per nm², or 1/8 for each (1×1) cell of the unreconstructed face", "2.4 per nm², or 1/4 for each (1×1) cell of the unreconstructed face", "4.8 per nm², or 1/2 for each (1×1) cell of the unreconstructed face", "7.2 per nm², or 3/4 for each (1×1) cell of the unreconstructed face"], "about": "r²SCAN+rVV10, on the lowest structures that a search on learned potentials and DFT's relaxations found. A mean or a change counts from the starting surface. RPBE and rev-vdW-DF2 are single points on the r²SCAN+rVV10 structures and lattice, and of those only rev-vdW-DF2 has dispersion. The cell keeps the untreated lattice, so a modified layer can be strained. Energies have no zero-point, thermal or spin–orbit terms, and none is a barrier. These values haven't been checked against measurements."}, {"for": ["9.5 per nm², or 1 for each (1×1) cell of the unreconstructed face"], "about": "r²SCAN+rVV10, on the lowest structures that a search on learned potentials and DFT's relaxations found. A mean or a change counts from the starting surface. RPBE and rev-vdW-DF2 are single points on the r²SCAN+rVV10 structures and lattice, and of those only rev-vdW-DF2 has dispersion. The cell keeps the untreated lattice, so a modified layer can be strained. Energies have no zero-point, thermal or spin–orbit terms, and none is a barrier. These values haven't been checked against measurements. A rebuilt layer's shift of levels depends on the structure that its search ended in, which all the methods share. In 76 such layers a second search moved it by a mean 22% (0.24 eV) in r²SCAN+rVV10, and by up to 2 eV, with a change of sign. It moved 78 plain overlayers' shifts by a mean 4%, and seven of those by 0.05 to 0.5 eV."}], "members": [{"member": "1.2 per nm², or 1/8 for each (1×1) cell of the unreconstructed face", "r²SCAN+rVV10": 1.52, "RPBE": 1.57, "rev-vdW-DF2": 1.38}, {"member": "2.4 per nm², or 1/4 for each (1×1) cell of the unreconstructed face", "r²SCAN+rVV10": 2.19, "RPBE": 2.23, "rev-vdW-DF2": 1.97}, {"member": "4.8 per nm², or 1/2 for each (1×1) cell of the unreconstructed face", "r²SCAN+rVV10": 3.04, "RPBE": 3.02, "rev-vdW-DF2": 2.68}, {"member": "7.2 per nm², or 3/4 for each (1×1) cell of the unreconstructed face", "r²SCAN+rVV10": 2.76, "RPBE": 2.66, "rev-vdW-DF2": 2.35}, {"member": "9.5 per nm², or 1 for each (1×1) cell of the unreconstructed face", "note": "Its own record lists a doubt.", "r²SCAN+rVV10": 3.1, "RPBE": 3.07, "rev-vdW-DF2": 2.73}], "agreement": {"margin": 0.03, "all methods": {"on_each_member's_sign": {"agree": 5, "disagree": 0}, "on_each_pair's_order": {"agree": 10, "disagree": 0}}, "RPBE against r²SCAN+rVV10": {"on_each_member's_sign": {"agree": 5, "disagree": 0}, "on_each_pair's_order": {"agree": 10, "disagree": 0}, "mean_difference": -0.012, "mean_absolute_difference_as_percent_of_the_mean_size": 1.9, "mean_absolute_difference_in_changes_between_members_as_percent_of_their_mean_size": 9.2}, "rev-vdW-DF2 against r²SCAN+rVV10": {"on_each_member's_sign": {"agree": 5, "disagree": 0}, "on_each_pair's_order": {"agree": 10, "disagree": 0}, "mean_difference": -0.3, "mean_absolute_difference_as_percent_of_the_mean_size": 11.9, "mean_absolute_difference_in_changes_between_members_as_percent_of_their_mean_size": 17.2}}}, {"quantity": "the energy to take off ZrI(g), in eV", "methods_and_checks": ["r²SCAN+rVV10. Each value is one local removal from the lowest structure that a search found, with ligands from within 5 Å. What stays behind was only relaxed, so a value is an upper bound, and can jump by several eV between members with the atom that was within reach and how well its hole heals. All the methods share those structures, so their agreement doesn't make such a jump a trend in etching. None has been checked against a measurement. RPBE and rev-vdW-DF2 are single points on the r²SCAN+rVV10 structures and lattice, and of those only rev-vdW-DF2 has dispersion. The cell keeps the untreated lattice, so a modified layer can be strained. Energies have no zero-point, thermal or spin–orbit terms, and none is a barrier."], "members": [{"member": "1.2 per nm², or 1/8 for each (1×1) cell of the unreconstructed face", "note": "Bonds cut: 5 Zr–N. It had 1 of its 1 ligand already.", "r²SCAN+rVV10": 8.92, "RPBE": 7.8, "rev-vdW-DF2": 9.21}, {"member": "4.8 per nm², or 1/2 for each (1×1) cell of the unreconstructed face", "note": "Bonds cut: 5 Zr–N. It had 1 of its 1 ligand already.", "r²SCAN+rVV10": 8.47, "RPBE": 7.01, "rev-vdW-DF2": 8.86}, {"member": "7.2 per nm², or 3/4 for each (1×1) cell of the unreconstructed face", "note": "Bonds cut: 5 Zr–N and 1 Zr–I. It had 1 of its 1 ligand already.", "r²SCAN+rVV10": 7.22, "RPBE": 5.43, "rev-vdW-DF2": 7.76}], "agreement": {"margin": 0.03, "all methods": {"on_each_member's_sign": {"agree": 3, "disagree": 0}, "on_each_pair's_order": {"agree": 3, "disagree": 0}}, "RPBE against r²SCAN+rVV10": {"on_each_member's_sign": {"agree": 3, "disagree": 0}, "on_each_pair's_order": {"agree": 3, "disagree": 0}, "mean_difference": -1.46, "mean_absolute_difference_as_percent_of_the_mean_size": 17.8, "mean_absolute_difference_in_changes_between_members_as_percent_of_their_mean_size": 39.4}, "rev-vdW-DF2 against r²SCAN+rVV10": {"on_each_member's_sign": {"agree": 3, "disagree": 0}, "on_each_pair's_order": {"agree": 3, "disagree": 0}, "mean_difference": 0.407, "mean_absolute_difference_as_percent_of_the_mean_size": 5.0, "mean_absolute_difference_in_changes_between_members_as_percent_of_their_mean_size": 14.7}}}, {"quantity": "the energy to take off ZrI₄(g), in eV", "methods_and_checks": ["r²SCAN+rVV10. Each value is one local removal from the lowest structure that a search found, with ligands from within 5 Å. What stays behind was only relaxed, so a value is an upper bound, and can jump by several eV between members with the atom that was within reach and how well its hole heals. All the methods share those structures, so their agreement doesn't make such a jump a trend in etching. None has been checked against a measurement. RPBE and rev-vdW-DF2 are single points on the r²SCAN+rVV10 structures and lattice, and of those only rev-vdW-DF2 has dispersion. The cell keeps the untreated lattice, so a modified layer can be strained. Energies have no zero-point, thermal or spin–orbit terms, and none is a barrier."], "members": [{"member": "4.8 per nm², or 1/2 for each (1×1) cell of the unreconstructed face", "note": "Bonds cut: 5 Zr–N and 4 Zr–I. It had none of its 4 ligands, and took 4 from other atoms.", "r²SCAN+rVV10": 7.29, "RPBE": 4.39, "rev-vdW-DF2": 6.7}, {"member": "7.2 per nm², or 3/4 for each (1×1) cell of the unreconstructed face", "note": "Bonds cut: 5 Zr–N and 6 Zr–I. It had 1 of its 4 ligands, and took 3 from other atoms.", "r²SCAN+rVV10": 4.5, "RPBE": 0.89, "rev-vdW-DF2": 4.26}, {"member": "9.5 per nm², or 1 for each (1×1) cell of the unreconstructed face", "note": "Bonds cut: 3 Zr–I. It had 4 of its 4 ligands already. Its own record lists a doubt.", "r²SCAN+rVV10": 1.03, "RPBE": -0.75, "rev-vdW-DF2": 0.91}], "agreement": {"margin": 0.03, "all methods": {"on_each_member's_sign": {"agree": 2, "disagree": 1}, "on_each_pair's_order": {"agree": 3, "disagree": 0}}, "RPBE against r²SCAN+rVV10": {"on_each_member's_sign": {"agree": 2, "disagree": 1}, "on_each_pair's_order": {"agree": 3, "disagree": 0}, "mean_difference": -2.76, "mean_absolute_difference_as_percent_of_the_mean_size": 64.7, "mean_absolute_difference_in_changes_between_members_as_percent_of_their_mean_size": 29.2}, "rev-vdW-DF2 against r²SCAN+rVV10": {"on_each_member's_sign": {"agree": 3, "disagree": 0}, "on_each_pair's_order": {"agree": 3, "disagree": 0}, "mean_difference": -0.317, "mean_absolute_difference_as_percent_of_the_mean_size": 7.4, "mean_absolute_difference_in_changes_between_members_as_percent_of_their_mean_size": 7.5}}}]}